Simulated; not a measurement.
{"series": "Selective deposition: each precursor on a layer of Si(nPr)Cl₃ [trichloro(propyl)silane] on bare W(110)", "what_changes": "the precursor", "about": "These values are gathered from the members' own records, and the series may have further members that aren't given here. A pair of members is compared in the methods that have both. The methods disagree on it if two put it in opposite orders, each by more than any stated margin, and it's otherwise too close to tell if one is within that margin. Signs are counted likewise. A percentage is null where the mean size is within the margin. Agreement between methods doesn't show that they're right.", "quantities": [{"quantity": "the whole precursor's adsorption energy on the full layer, in eV", "methods_and_checks": ["Plane-wave PAW DFT on slabs in the DFT code. Learned potentials proposed the structures, r²SCAN+rVV10 converged them, and any other method is a single point on those. Energies have no zero-point terms. Each member has the fastest of its searched reactions, by transition-state theory at 250 °C and 10 Pa, so the sort can change along the series. A product can fall back until its by-product leaves, or until a further step uses it up, which is assumed to take a second. An H atom that splits off an arriving molecule on a metal is assumed not to return. The layer is one packing in a small periodic cell, on an ideal slab, and a missing molecule repeats in every cell. A real layer has a range of gaps, and boundaries and dirt, and can spread aside to make room. A co-reactant can also change it, as by hydrolysing a silane's remaining ligands. So these numbers don't say whether a real film grows. No barrier in a layer has been checked against a measurement. Forty cases on layers were searched again, from another seed and with twice the effort. In r²SCAN+rVV10, 76 bound states moved by 0.06 eV on average (5% of the binding), and three were lower by 0.2 to 0.9 eV. 126 reactions' tops moved by 0.15 eV (13% of their mean distance from the gas's level): 12 were lower by 0.2 to 1.3 eV, and 14 higher by 0.2 to 1.0. So the fastest rate at 250 °C moved over a hundredfold on 17 of 75 faces. Both searches share their potentials and their rules for sites, and can miss the same path. These are calculated steps on ideal slabs, and no forecast of whether or where a film grows, even where the methods agree. A rule that we built on such steps called 22 of 50 published cases of selective deposition rightly (44%), where always saying “no selectivity” gets 25."], "members": [{"member": "Hf(NMe₂)₄ [tetrakis(dimethylamido)hafnium]", "r²SCAN+rVV10": -1.56, "rev-vdW-DF2": -1.16, "optB88-vdW": -1.44}, {"member": "HfCl₄ [hafnium tetrachloride]", "r²SCAN+rVV10": -1.05, "rev-vdW-DF2": -0.86, "optB88-vdW": -0.98}, {"member": "HfCp(NMe₂)₃ [(cyclopentadienyl)tris(dimethylamido)hafnium]", "r²SCAN+rVV10": -1.01, "rev-vdW-DF2": -0.81, "optB88-vdW": -1.14}, {"member": "Mo(CO)₆ [hexacarbonylmolybdenum]", "r²SCAN+rVV10": -3.51, "rev-vdW-DF2": -2.93, "optB88-vdW": -2.66}, {"member": "MoCl₅ [molybdenum pentachloride]", "r²SCAN+rVV10": -3.59, "rev-vdW-DF2": -2.87, "optB88-vdW": -3.01}], "agreement": {"margin": 0.1, "all methods": {"on_each_member's_sign": {"agree": 5, "disagree": 0}, "on_each_pair's_order": {"agree": 8, "disagree": 0, "too_close_to_tell": 2}}, "rev-vdW-DF2 against r²SCAN+rVV10": {"on_each_member's_sign": {"agree": 5, "disagree": 0}, "on_each_pair's_order": {"agree": 8, "disagree": 0, "too_close_to_tell": 2}, "mean_difference": 0.418, "mean_absolute_difference_as_percent_of_the_mean_size": 19.5, "mean_absolute_difference_in_changes_between_members_as_percent_of_their_mean_size": 18.9}, "optB88-vdW against r²SCAN+rVV10": {"on_each_member's_sign": {"agree": 5, "disagree": 0}, "on_each_pair's_order": {"agree": 8, "disagree": 0, "too_close_to_tell": 2}, "mean_difference": 0.298, "mean_absolute_difference_as_percent_of_the_mean_size": 16.3, "mean_absolute_difference_in_changes_between_members_as_percent_of_their_mean_size": 32.4}}}, {"quantity": "the energy of the fastest reaction's top on the full layer, from the reactants, in eV", "methods_and_checks": ["Plane-wave PAW DFT on slabs in the DFT code. Learned potentials proposed the structures, r²SCAN+rVV10 converged them, and any other method is a single point on those. Energies have no zero-point terms. Each member has the fastest of its searched reactions, by transition-state theory at 250 °C and 10 Pa, so the sort can change along the series. A product can fall back until its by-product leaves, or until a further step uses it up, which is assumed to take a second. An H atom that splits off an arriving molecule on a metal is assumed not to return. The layer is one packing in a small periodic cell, on an ideal slab, and a missing molecule repeats in every cell. A real layer has a range of gaps, and boundaries and dirt, and can spread aside to make room. A co-reactant can also change it, as by hydrolysing a silane's remaining ligands. So these numbers don't say whether a real film grows. No barrier in a layer has been checked against a measurement. Forty cases on layers were searched again, from another seed and with twice the effort. In r²SCAN+rVV10, 76 bound states moved by 0.06 eV on average (5% of the binding), and three were lower by 0.2 to 0.9 eV. 126 reactions' tops moved by 0.15 eV (13% of their mean distance from the gas's level): 12 were lower by 0.2 to 1.3 eV, and 14 higher by 0.2 to 1.0. So the fastest rate at 250 °C moved over a hundredfold on 17 of 75 faces. Both searches share their potentials and their rules for sites, and can miss the same path. These are calculated steps on ideal slabs, and no forecast of whether or where a film grows, even where the methods agree. A rule that we built on such steps called 22 of 50 published cases of selective deposition rightly (44%), where always saying “no selectivity” gets 25."], "members": [{"member": "Hf(NMe₂)₄ [tetrakis(dimethylamido)hafnium]", "note": "[Cl]* + Hf(NMe₂)₄ → NMe₂* + [Cl]Hf(NMe₂)₃, where the inhibitor's group is in square brackets. Its top is a constrained structure, and no saddle.", "r²SCAN+rVV10": -0.91, "rev-vdW-DF2": -0.6, "optB88-vdW": -0.9}, {"member": "HfCl₄ [hafnium tetrachloride]", "note": "HfCl₄ → HfCl₃* + Cl*. Its top is a constrained structure, and no saddle. Somewhere on its path inhibitors have moved across the face, with no barrier calculated for that.", "r²SCAN+rVV10": -1.67, "rev-vdW-DF2": -1.4, "optB88-vdW": -1.41}, {"member": "HfCp(NMe₂)₃ [(cyclopentadienyl)tris(dimethylamido)hafnium]", "note": "HfCp(NMe₂)₃ → C₁₁H₂₂HfN₃* + H*, by C–H scission. Somewhere on its path inhibitors have moved across the face, with no barrier calculated for that.", "r²SCAN+rVV10": -0.45, "rev-vdW-DF2": -0.24, "optB88-vdW": -0.47}, {"member": "Mo(CO)₆ [hexacarbonylmolybdenum]", "note": "Mo(CO)₆ → Mo(CO)₅* + CO*. Somewhere on its path inhibitors have moved across the face, with no barrier calculated for that.", "r²SCAN+rVV10": -3.11, "rev-vdW-DF2": -2.56, "optB88-vdW": -2.36}, {"member": "MoCl₅ [molybdenum pentachloride]", "note": "MoCl₅ → MoCl₄* + Cl*, where the product has changes beyond this equation (1 more Cl parted from the Mo). Its top is a constrained structure, and no saddle. Somewhere on its path inhibitors have moved across the face, with no barrier calculated for that. Somewhere on its path other bonds changed too, or an inhibitor was pushed up.", "r²SCAN+rVV10": -5.61, "rev-vdW-DF2": -5.13, "optB88-vdW": -5.0}], "agreement": {"margin": 0.1, "all methods": {"on_each_member's_sign": {"agree": 5, "disagree": 0}, "on_each_pair's_order": {"agree": 10, "disagree": 0}}, "rev-vdW-DF2 against r²SCAN+rVV10": {"on_each_member's_sign": {"agree": 5, "disagree": 0}, "on_each_pair's_order": {"agree": 10, "disagree": 0}, "mean_difference": 0.364, "mean_absolute_difference_as_percent_of_the_mean_size": 15.5, "mean_absolute_difference_in_changes_between_members_as_percent_of_their_mean_size": 7.1}, "optB88-vdW against r²SCAN+rVV10": {"on_each_member's_sign": {"agree": 5, "disagree": 0}, "on_each_pair's_order": {"agree": 10, "disagree": 0}, "mean_difference": 0.322, "mean_absolute_difference_as_percent_of_the_mean_size": 14.0, "mean_absolute_difference_in_changes_between_members_as_percent_of_their_mean_size": 17.1}}}, {"quantity": "the whole precursor's adsorption energy on the layer with one molecule missing, in eV", "methods_and_checks": ["Plane-wave PAW DFT on slabs in the DFT code. Learned potentials proposed the structures, r²SCAN+rVV10 converged them, and any other method is a single point on those. Energies have no zero-point terms. Each member has the fastest of its searched reactions, by transition-state theory at 250 °C and 10 Pa, so the sort can change along the series. A product can fall back until its by-product leaves, or until a further step uses it up, which is assumed to take a second. An H atom that splits off an arriving molecule on a metal is assumed not to return. The layer is one packing in a small periodic cell, on an ideal slab, and a missing molecule repeats in every cell. A real layer has a range of gaps, and boundaries and dirt, and can spread aside to make room. A co-reactant can also change it, as by hydrolysing a silane's remaining ligands. So these numbers don't say whether a real film grows. No barrier in a layer has been checked against a measurement. Forty cases on layers were searched again, from another seed and with twice the effort. In r²SCAN+rVV10, 76 bound states moved by 0.06 eV on average (5% of the binding), and three were lower by 0.2 to 0.9 eV. 126 reactions' tops moved by 0.15 eV (13% of their mean distance from the gas's level): 12 were lower by 0.2 to 1.3 eV, and 14 higher by 0.2 to 1.0. So the fastest rate at 250 °C moved over a hundredfold on 17 of 75 faces. Both searches share their potentials and their rules for sites, and can miss the same path. These are calculated steps on ideal slabs, and no forecast of whether or where a film grows, even where the methods agree. A rule that we built on such steps called 22 of 50 published cases of selective deposition rightly (44%), where always saying “no selectivity” gets 25."], "members": [{"member": "Hf(NMe₂)₄ [tetrakis(dimethylamido)hafnium]", "r²SCAN+rVV10": -3.85, "rev-vdW-DF2": -3.3, "optB88-vdW": -3.36}, {"member": "HfCl₄ [hafnium tetrachloride]", "r²SCAN+rVV10": -3.07, "rev-vdW-DF2": -2.73, "optB88-vdW": -2.75}, {"member": "HfCp(NMe₂)₃ [(cyclopentadienyl)tris(dimethylamido)hafnium]", "r²SCAN+rVV10": -3.25, "rev-vdW-DF2": -2.72, "optB88-vdW": -2.71}, {"member": "Mo(CO)₆ [hexacarbonylmolybdenum]", "r²SCAN+rVV10": -5.52, "rev-vdW-DF2": -4.89, "optB88-vdW": -4.59}, {"member": "MoCl₅ [molybdenum pentachloride]", "r²SCAN+rVV10": -6.73, "rev-vdW-DF2": -6.16, "optB88-vdW": -6.07}], "agreement": {"margin": 0.1, "all methods": {"on_each_member's_sign": {"agree": 5, "disagree": 0}, "on_each_pair's_order": {"agree": 9, "disagree": 0, "too_close_to_tell": 1}}, "rev-vdW-DF2 against r²SCAN+rVV10": {"on_each_member's_sign": {"agree": 5, "disagree": 0}, "on_each_pair's_order": {"agree": 9, "disagree": 0, "too_close_to_tell": 1}, "mean_difference": 0.524, "mean_absolute_difference_as_percent_of_the_mean_size": 11.7, "mean_absolute_difference_in_changes_between_members_as_percent_of_their_mean_size": 6.5}, "optB88-vdW against r²SCAN+rVV10": {"on_each_member's_sign": {"agree": 5, "disagree": 0}, "on_each_pair's_order": {"agree": 9, "disagree": 0, "too_close_to_tell": 1}, "mean_difference": 0.588, "mean_absolute_difference_as_percent_of_the_mean_size": 13.1, "mean_absolute_difference_in_changes_between_members_as_percent_of_their_mean_size": 14.5}}}, {"quantity": "the energy of the fastest reaction's top on the layer with one molecule missing, from the reactants, in eV", "methods_and_checks": ["Plane-wave PAW DFT on slabs in the DFT code. Learned potentials proposed the structures, r²SCAN+rVV10 converged them, and any other method is a single point on those. Energies have no zero-point terms. Each member has the fastest of its searched reactions, by transition-state theory at 250 °C and 10 Pa, so the sort can change along the series. A product can fall back until its by-product leaves, or until a further step uses it up, which is assumed to take a second. An H atom that splits off an arriving molecule on a metal is assumed not to return. The layer is one packing in a small periodic cell, on an ideal slab, and a missing molecule repeats in every cell. A real layer has a range of gaps, and boundaries and dirt, and can spread aside to make room. A co-reactant can also change it, as by hydrolysing a silane's remaining ligands. So these numbers don't say whether a real film grows. No barrier in a layer has been checked against a measurement. Forty cases on layers were searched again, from another seed and with twice the effort. In r²SCAN+rVV10, 76 bound states moved by 0.06 eV on average (5% of the binding), and three were lower by 0.2 to 0.9 eV. 126 reactions' tops moved by 0.15 eV (13% of their mean distance from the gas's level): 12 were lower by 0.2 to 1.3 eV, and 14 higher by 0.2 to 1.0. So the fastest rate at 250 °C moved over a hundredfold on 17 of 75 faces. Both searches share their potentials and their rules for sites, and can miss the same path. These are calculated steps on ideal slabs, and no forecast of whether or where a film grows, even where the methods agree. A rule that we built on such steps called 22 of 50 published cases of selective deposition rightly (44%), where always saying “no selectivity” gets 25."], "members": [{"member": "Hf(NMe₂)₄ [tetrakis(dimethylamido)hafnium]", "note": "Hf(NMe₂)₄ → C₈H₂₃HfN₄* + H*, by C–H scission. Somewhere on its path inhibitors have moved across the face, with no barrier calculated for that.", "r²SCAN+rVV10": -3.45, "rev-vdW-DF2": -2.93, "optB88-vdW": -2.94}, {"member": "HfCl₄ [hafnium tetrachloride]", "note": "HfCl₄ → its products* (Hf–Cl parted). It's taken to have no barrier, which DFT didn't test."}, {"member": "HfCp(NMe₂)₃ [(cyclopentadienyl)tris(dimethylamido)hafnium]", "note": "HfCp(NMe₂)₃ → C₁₁H₂₂HfN₃* + H*, by C–H scission. Somewhere on its path inhibitors have moved across the face, with no barrier calculated for that.", "r²SCAN+rVV10": -2.98, "rev-vdW-DF2": -2.45, "optB88-vdW": -2.36}, {"member": "Mo(CO)₆ [hexacarbonylmolybdenum]", "note": "Mo(CO)₆ → Mo(CO)₅* + CO*. Its top is a constrained structure, and no saddle.", "r²SCAN+rVV10": -6.01, "rev-vdW-DF2": -5.29, "optB88-vdW": -4.99}, {"member": "MoCl₅ [molybdenum pentachloride]", "note": "MoCl₅ → its products* (Mo–Cl parted). It's taken to have no barrier, which DFT didn't test. Somewhere on its path inhibitors have moved across the face, with no barrier calculated for that."}], "agreement": {"margin": 0.1, "all methods": {"on_each_member's_sign": {"agree": 3, "disagree": 0}, "on_each_pair's_order": {"agree": 3, "disagree": 0}}, "rev-vdW-DF2 against r²SCAN+rVV10": {"on_each_member's_sign": {"agree": 3, "disagree": 0}, "on_each_pair's_order": {"agree": 3, "disagree": 0}, "mean_difference": 0.59, "mean_absolute_difference_as_percent_of_the_mean_size": 14.2, "mean_absolute_difference_in_changes_between_members_as_percent_of_their_mean_size": 6.6}, "optB88-vdW against r²SCAN+rVV10": {"on_each_member's_sign": {"agree": 3, "disagree": 0}, "on_each_pair's_order": {"agree": 3, "disagree": 0}, "mean_difference": 0.717, "mean_absolute_difference_as_percent_of_the_mean_size": 17.3, "mean_absolute_difference_in_changes_between_members_as_percent_of_their_mean_size": 16.8}}}]}